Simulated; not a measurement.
{"property": "ideal shear strength", "host": "Al3Sc", "host_structure": "L1₂", "load": "shear on (1 1 1) along [1 1 -2]", "hydrostatic_pressure_GPa": 4, "series": ["The ideal strength of L1₂ Al3Sc in shear on (1 1 1) along [1 1 -2], by pressure"], "definition": "The crystal's (1 1 1) planes, whose normal is z, are sheared evenly towards [1 1 -2], which is x, with its atoms and the other five stresses relaxed. The pressure, which is negative in tension, is applied first and kept. Strains are from that state, and stresses are beyond it. The ideal strength is the first peak of the true stress against the engineering strain, along a path that keeps the cell's periodicity and the symmetry that the load leaves. It is an upper bound for a crystal with no defects, and real ones usually fail far below it.", "method": "r²SCAN, PBEsol and RPBE each relaxed the crystal and followed its own path, in VASP 6.6.1 (a patched build), in a cell of 4 atoms with 2,662 k-points and Methfessel–Paxton smearing of 0.2 eV. All values are from plane waves to 600 eV and the PAW datasets Al and Sc_sv_GW. Stresses were corrected for the basis's Pulay stress. An optimiser of ours relaxed whatever the load's symmetry leaves free, until what was left should change the stress by about 1% or 0.02 GPa, though a point, even the peak, can be some 6% high where the crystal is about to give way. The highest point was then nudged, within that symmetry, and relaxed again more tightly. A fall of under 2% or 0.12 GPa isn't counted as a peak. The peak is the highest calculated point, so its strain can be off by half a step, and its stress can be about 2% low. The runs had no spin, and at the highest stress a start from parallel moments found no lower state. r²SCAN's path was tested near its highest stress, and further back if it was unstable there. The test took the phonons by finite displacements (Phonopy), at the 8 wavevectors of a supercell of 32 atoms with 128 k-points, and long waves in every direction from the elastic constants under that stress. It misses instabilities at other wavevectors, and any that has healed by that strain. Wavevectors are in the conventional cell's reciprocal vectors. There is no spin–orbit coupling, zero-point motion or temperature.", "known_errors": "Values of this sort haven't been checked against measurements. In a sample of cases, a finer k-mesh with less smearing moved most peaks by under 1%, but several metals' by up to 7%. Where a curve pauses, the mesh can also decide whether that pause counts as the first peak, and so change the value severalfold. Single points in a second code, our DFT code, on the same structures gave most peak stresses within 2%, and all over 1 GPa within 6%. A metal's first slope is less certain than its peak. ", "peak_stress_GPa": {"r2SCAN": 8.21, "PBEsol": 7.68, "RPBE": 6.9}, "agreement": "The methods span 1.31 GPa, or 17% of their mean size.", "strain_at_the_peak_percent": {"r2SCAN": 19.8, "PBEsol": 19.6, "RPBE": 19.9}, "how_the_path_ends": {"r2SCAN, PBEsol and RPBE": "The stress passes through a smooth peak."}, "earlier_instability": "In r²SCAN no tested phonon or long wave is clearly unstable at a strain of 17.5%, where the stress is 98% of its highest.", "unstrained_crystal": {"space_group": "Pm-3m (221)", "conventional_cell_to_which_the_indices_refer": {"r2SCAN": {"a_ang": 4.03}, "PBEsol": {"a_ang": 4.019}, "RPBE": {"a_ang": 4.075}}, "structure_r2SCAN": {"cell_ang": [[1.645, -2.85, 2.327], [1.645, 2.85, 2.327], [-3.29, 0.0, 2.327]], "atoms_ang": ["Al -0.823 1.425 2.327", "Al -0.823 -1.425 2.327", "Al 1.645 0.000 2.327", "Sc 0.000 0.000 0.000"]}}, "path_r2SCAN": {"columns": ["strain_percent", "stress_GPa", "enthalpy_meV_per_atom", "volume_change_percent", "strain_along_z_percent", "the_Al–Sc_bond_that_stretches_most_ang"], "rows": ["0.0 | 0.0 | 0.0 | 0.0 | 0.0 | 2.85", "1.4 | 1.28 | 0.9 | 0.0 | 0.0 | 2.868", "3.5 | 3.08 | 5.6 | 0.1 | 0.1 | 2.898", "7.0 | 5.56 | 21.3 | 0.3 | 0.4 | 2.952", "10.5 | 7.15 | 44.3 | 0.6 | 1.0 | 3.011", "14.0 | 7.7 | 71.0 | 1.1 | 1.9 | 3.078", "17.5 | 8.05 | 98.9 | 1.7 | 2.7 | 3.145", "19.8 | 8.21 | 117.5 | 2.0 | 3.2 | 3.188", "21.0 | 8.2 | 127.9 | 2.2 | 3.4 | 3.211", "22.8 | 7.88 | 142.2 | 2.4 | 3.8 | 3.243", "24.5 | 7.1 | 155.9 | 2.6 | 4.0 | 3.272"]}, "tests_of_stability_r2SCAN": {"columns": ["strain_percent", "lowest_phonon", "stiffness_of_the_softest_long_wave_GPa"], "rows": ["17.5 | 1.52 THz at q = (0.5, 0.5, 0.5) | 10.4"]}, "path_PBEsol_strain_percent_and_stress_GPa": "0.0 0.0; 1.4 1.21; 3.5 2.91; 7.0 5.26; 10.5 6.79; 12.2 7.18; 14.0 7.32; 17.5 7.56; 19.6 7.68; 21.0 7.64; 21.9 7.51; 22.8 7.28; 24.5 6.56", "path_RPBE_strain_percent_and_stress_GPa": "0.0 0.0; 1.4 1.11; 3.5 2.67; 7.0 4.79; 10.5 6.09; 14.0 6.4; 17.5 6.75; 19.9 6.9; 21.0 6.9; 22.8 6.67; 24.5 6.09", "at_the_highest_stress_r2SCAN": {"space_group": "C2/m (12)", "stresses_xx_yy_zz_yz_xz_xy_GPa_tension_positive": [0.0, 0.0, 0.0, 0.0, 8.21, 0.0], "bonds_in_the_cell_with_their_lengths_unstrained_and_here_ang": ["2 Al–Al: 2.85 to 3.19", "2 Al–Sc: 2.85 to 3.19", "6 Al–Al: 2.85 to 2.83", "6 Al–Sc: 2.85 to 2.83", "4 Al–Al: 2.85 to 2.81", "4 Al–Sc: 2.85 to 2.81"], "structure": {"cell_ang": [[2.097, -2.83, 2.401], [2.097, 2.83, 2.401], [-2.815, 0.0, 2.401]], "atoms_ang": ["Al -0.359 1.415 2.401", "Al -0.359 -1.415 2.401", "Al 2.097 0.000 2.401", "Sc 0.000 0.000 0.000"]}}, "run_times": ["r²SCAN relaxation of the crystal, in VASP, 2 runs (4 atoms): 111 to 341 s each on 16 vCPUs (AMD EPYC, Intel Xeon).", "r²SCAN relaxations along the path, in VASP, 2 runs (4 atoms): 1,354 to 1,388 s each on 16 vCPUs (AMD EPYC).", "r²SCAN single point at the peak, and a trial of moments, in VASP (4 atoms): 493 s on 16 vCPUs (Intel Xeon).", "r²SCAN phonons and stiffness of the unstrained crystal, in VASP (32 atoms): 1,133 s on 32 vCPUs (AMD EPYC).", "r²SCAN phonons and stiffness of the strained crystal, in VASP (32 atoms): 4,747 s on 32 vCPUs (AMD EPYC).", "PBEsol relaxation of the crystal, in VASP (4 atoms): 46 s on 16 vCPUs (AMD EPYC).", "PBEsol relaxations along the path, in VASP, 2 runs (4 atoms): 159 to 1,218 s each on 16 vCPUs (AMD EPYC).", "RPBE relaxation of the crystal, in VASP (4 atoms): 44 s on 16 vCPUs (AMD EPYC).", "RPBE relaxations along the path, in VASP (4 atoms): 738 s on 16 vCPUs (Intel Xeon)."]}